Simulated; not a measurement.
{"material": "amorphous Si₄₅La₃₆Ta₁₉ oxide", "family": "silicate, aluminate and oxynitride glasses", "design": {"Al": 0, "Mg": 0, "Sr": 0, "La": 36, "Y": 0, "Sc": 0, "Ta": 19, "Ti": 0, "nitrogen": 0}, "nominal_atomic_percent": {"Si": 15.44, "La": 12.35, "Ta": 6.52, "O": 65.69}, "method": "One small cell of this glass, which a learned potential quenched from the melt. r²SCAN in the DFT code relaxed the atoms without spin, in a cell whose volume the potential had set, and HSE06 was run on the result. A gap lies between a cell's highest filled and lowest empty levels at Γ, so tail and defect states count. The formation energy is from the elements' crystals and O₂ and N₂ molecules, with no correction. The quench is many orders of magnitude faster than any real melt's, and the glass has no hydrogen or pores, so a deposited film may be denser or lighter. This composition may crystallise or unmix when it is really melted.", "check_against_measurements": "None of these values has been checked against measurements.", "atoms_in_the_cell": {"La": 9, "O": 52, "Si": 13, "Ta": 5}, "shows_crystalline_order": false, "formation_energy_ev_per_atom": -3.222, "r2scan_gap_ev": 4.316, "hse06_gap_ev": 5.638, "relaxation": {"converged": true, "steps": 9, "energy_change_ev": -0.158, "largest_force_left_ev_per_angstrom": 0.038}, "structure_from_the_learned_potential": {"cubic_cell_side_angstrom": 10.5, "positions_angstrom": {"La": [[9.616, 6.248, 2.574], [0.9, 9.738, 4.125], [9.018, 2.435, 0.788], [9.345, 6.105, 9.23], [0.27, 10.43, 8.43], [5.065, 0.221, 2.411], [6.416, 3.616, 7.379], [2.635, 4.533, 7.448], [2.324, 7.879, 1.0]], "O": [[5.479, 5.995, 2.852], [8.181, 7.0, 0.822], [9.599, 1.616, 7.412], [9.063, 0.33, 2.308], [3.123, 5.669, 0.107], [7.258, 1.768, 3.728], [5.635, 6.42, 0.115], [4.638, 9.751, 9.243], [4.169, 2.7, 6.534], [2.266, 6.678, 5.937], [3.856, 0.763, 4.401], [6.405, 1.676, 1.062], [0.734, 6.119, 0.731], [10.2, 4.091, 9.999], [7.47, 7.299, 3.368], [7.079, 9.194, 1.286], [9.506, 0.666, 4.83], [7.446, 5.793, 7.562], [5.253, 1.861, 9.129], [3.548, 1.004, 0.397], [9.495, 8.446, 9.489], [1.598, 9.888, 10.319], [7.604, 7.94, 6.004], [10.371, 8.549, 1.723], [2.858, 0.936, 8.263], [5.669, 7.84, 7.735], [3.631, 5.205, 4.455], [2.269, 3.561, 9.4], [4.306, 9.871, 6.642], [6.081, 3.97, 4.572], [4.707, 8.437, 1.832], [7.29, 3.297, 9.603], [4.798, 4.905, 8.551], [2.19, 7.47, 3.409], [8.109, 4.17, 2.796], [0.703, 3.763, 6.565], [9.132, 0.328, 10.215], [5.037, 3.85, 0.436], [0.792, 2.508, 4.062], [1.097, 5.172, 4.017], [9.646, 8.179, 4.341], [0.928, 8.861, 6.679], [0.002, 3.979, 2.027], [0.983, 1.881, 0.691], [7.389, 9.767, 4.145], [2.247, 10.359, 2.252], [2.423, 3.794, 2.125], [3.047, 7.976, 8.079], [5.637, 6.204, 5.667], [0.911, 6.474, 8.085], [8.516, 3.314, 5.377], [1.469, 0.985, 6.004]], "Si": [[4.623, 5.224, 10.152], [7.542, 3.375, 4.043], [6.604, 6.932, 6.773], [1.686, 7.565, 7.212], [1.957, 0.622, 0.839], [8.344, 0.53, 3.723], [4.036, 0.779, 9.342], [8.059, 8.295, 4.504], [4.428, 8.843, 7.893], [5.25, 5.377, 4.301], [6.003, 2.677, 10.39], [2.333, 6.205, 4.374], [1.165, 3.743, 3.136]], "Ta": [[6.283, 7.36, 1.65], [1.452, 4.277, 0.406], [3.377, 1.033, 6.169], [10.257, 2.366, 5.854], [8.939, 9.194, 0.676]]}}, "structure_relaxed_by_dft": {"cubic_cell_side_angstrom": 10.5, "positions_angstrom": {"La": [[9.633, 6.257, 2.61], [0.836, 9.766, 4.083], [9.043, 2.415, 0.824], [9.348, 6.1, 9.229], [0.317, 10.402, 8.404], [5.066, 0.196, 2.407], [6.408, 3.612, 7.402], [2.589, 4.463, 7.468], [2.322, 7.87, 0.992]], "O": [[5.53, 5.929, 2.772], [8.204, 6.911, 0.846], [9.652, 1.659, 7.489], [9.081, 0.325, 2.363], [3.13, 5.671, 0.1], [7.259, 1.794, 3.713], [5.637, 6.428, 0.078], [4.642, 9.754, 9.232], [4.149, 2.689, 6.528], [2.292, 6.624, 5.944], [3.842, 0.756, 4.397], [6.416, 1.659, 1.055], [0.744, 6.126, 0.716], [10.198, 4.092, 10.019], [7.443, 7.326, 3.366], [7.125, 9.155, 1.236], [9.445, 0.673, 4.901], [7.398, 5.793, 7.523], [5.23, 1.87, 9.13], [3.567, 0.992, 0.4], [9.504, 8.432, 9.492], [1.622, 9.883, 10.311], [7.585, 7.964, 6.003], [10.393, 8.555, 1.742], [2.863, 0.917, 8.243], [5.648, 7.834, 7.723], [3.65, 5.224, 4.376], [2.257, 3.547, 9.43], [4.315, 9.882, 6.622], [6.077, 3.987, 4.589], [4.765, 8.435, 1.851], [7.275, 3.298, 9.606], [4.778, 4.887, 8.551], [2.134, 7.474, 3.427], [8.125, 4.196, 2.852], [0.589, 3.854, 6.548], [9.239, 0.337, 10.25], [5.04, 3.851, 0.448], [0.756, 2.496, 4.069], [1.121, 5.142, 4.029], [9.603, 8.22, 4.349], [0.975, 8.857, 6.614], [0.013, 3.99, 2.03], [1.011, 1.868, 0.734], [7.33, 9.795, 4.134], [2.277, 10.331, 2.248], [2.426, 3.783, 2.124], [3.044, 8.002, 8.056], [5.63, 6.269, 5.586], [0.934, 6.494, 8.099], [8.473, 3.297, 5.426], [1.447, 1.05, 6.038]], "Si": [[4.628, 5.213, 10.153], [7.535, 3.39, 4.068], [6.573, 6.944, 6.74], [1.707, 7.557, 7.178], [1.978, 0.602, 0.844], [8.321, 0.545, 3.758], [4.024, 0.774, 9.338], [8.01, 8.331, 4.492], [4.42, 8.862, 7.877], [5.266, 5.391, 4.249], [5.993, 2.666, 10.397], [2.335, 6.195, 4.37], [1.168, 3.715, 3.146]], "Ta": [[6.329, 7.333, 1.621], [1.449, 4.284, 0.43], [3.36, 1.034, 6.155], [10.241, 2.38, 5.902], [8.986, 9.204, 0.661]]}}, "run_times": ["a learned potential's quench at 7 K/ps in LAMMPS, 4 melts to a run, 4 runs (402 to 403 atoms): 3,059 to 3,662 s each on 4 vCPUs (AMD EPYC, Intel Xeon).", "a learned potential's quench of 6 small cells in LAMMPS (76 atoms): 213 s on 4 vCPUs (AMD EPYC).", "r²SCAN relaxation, 6 runs (76 to 82 atoms): 70 to 160 s each on 16 vCPUs (AMD EPYC, Intel Xeon).", "r²SCAN single point, 6 runs (76 to 82 atoms): 7 to 13 s each on 16 vCPUs (AMD EPYC, Intel Xeon).", "HSE06 single point, 6 runs (76 to 82 atoms): 18 to 78 s each on 16 vCPUs (AMD EPYC, Intel Xeon)."]}